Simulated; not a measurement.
{"title": "Cl dissolved in MoSi₂, between its sites and at its vacancies", "series": ["Cl in silicides, at vacancies", "Cl in silicides, between the sites", "Light impurities in MoSi₂, at Mo vacancies", "Light impurities in MoSi₂, at Si vacancies", "Light impurities in MoSi₂, between the sites"], "method": "Plane-wave PAW DFT in VASP 6.6.1, in a neutral periodic cell of the ideal crystal, of fixed size, with no spin–orbit coupling. The supercells have no spin, though PBEsol tested the guest's main structures for a moment. The learned potentials PET-OMat-S 1.0 and PET-MAD-S 1.6 proposed structures and shaped the optimiser's steps, and give none of the values. r²SCAN relaxed them with quicker settings: a coarse 2×2×2 k-mesh, a smearing of 0.2 eV, a cutoff of 400 eV, and softer PAW datasets, some with fewer semicore shells. Those also gave the guest's force constants, by central differences with the host held still. Its final energies are single points at 500 eV, with the recommended or harder datasets, on a 4×4×4 mesh in the coarse mesh's density (Harris's energy), extrapolated from a smearing of 0.1 eV to none. For those each structure was given any symmetry that it had within 0.1 Å, and stretched to those datasets' lattice, which was relaxed at 800 eV. r²SCAN+rVV10, PBEsol and RPBE gave single points at those structures on the coarse mesh, stretched to each one's own lattice (for r²SCAN+rVV10 only to first order, by the pressure), and take r²SCAN's correction for the mesh and its force constants. Each relaxed its own gases and elements.", "search": "Each potential relaxed the guest from starts all over the crystal and within 2.8 Å of each vacancy, and shook the lowest forms. Forms with a neighbour of another element in the vacancy, and the guest at that neighbour's site, were also sought. r²SCAN screened the unlike low ones by single points, and relaxed the likeliest. A lower form can be missed, and the guest meets no other defect or guest. Twenty random cases were searched again, harder and from another seed but with the same potentials. They gave no lower interstitial, and one trap that was 0.04 eV lower. ", "definitions": "A solution energy is that of putting one guest atom in the crystal, in the lowest form found, and is positive where that costs energy. It's static unless it has the zero-point energies, of the guest and the gas alone. At a vacancy the guest may take the empty site or lie beside it, and the removed atom joins its own pure element (body-centred cubic Mo; diamond-cubic Si), so those energies are lower in a crystal that is poor in that element, and the sites are not for one equilibrium. A binding energy is that gained when an interstitial guest meets a vacancy that is already there. A solubility is the guests per host atom in equilibrium with 1 bar of each named gas, for an ideal gas and guests that don't meet. Above about −2 it only says how far the guest's activity must fall for the solution to be dilute, and any compound that the guest forms with the host would cap it. Values at a temperature count the guest's own harmonic vibrations and its equivalent places, but not the host's vibrations, expansion, melting or changes of phase, which can be worth a decade or two. A relaxation volume is the defect's swelling of the crystal at a fixed shape: the rise in the cell's pressure times its volume, over the bulk modulus for an even scaling of the perfect crystal. A free crystal's can differ much where the crystal is anisotropic or its atoms shift under pressure, and a small one even in sign. The strain energy is roughly what the even swelling would release, and hasn't been taken off.", "known_errors": "We found no sound measurement for this sort of guest and host, so these values are unchecked. In tests, a still finer mesh moved solution and binding energies by up to 0.07 eV (6%) in eight cases, harder datasets at 600 eV by up to 0.04 eV (1%) in six, and a self-consistent density moved five solution energies by up to 0.03 eV (1%). Seventeen metals' vacancies were within 3% of a second program's. The fine mesh's own correction can be 0.6 eV (20 to 60%), so the other methods, which borrow it, aren't wholly independent. The cell's size wasn't tested. Relaxation volumes come from the coarse mesh, and were up to 12% off for five interstitials, and probably about 20% for copper's vacancy, though one doubtful test gave 50%.", "doubts": ["Some of these results are doubtful; see the notes after them."], "host": {"name": "MoSi₂", "structure": "tetragonal MoSi₂ type", "space_group": "I4/mmm (139)", "r²SCAN lattice constants, Å": [3.204, 3.204, 7.823], "r²SCAN bulk modulus, under a uniform stretch with no relaxation, GPa": 222, "supercell": "192 sites, about 15 Å or more from their images", "formation energy, eV per atom": {"r²SCAN": -0.46, "r²SCAN+rVV10": -0.49, "PBEsol": -0.6, "RPBE": -0.47}, "r²SCAN mean Bader charges, e": {"Mo": 0.13, "Si": -0.07}}, "forms": {"as an interstitial": {"solution energy, eV": {"from Cl₂ gas": {"static": {"r²SCAN": 8.25, "r²SCAN+rVV10": 8.12, "PBEsol": 7.55, "RPBE": 8.0}, "with zero-point energies": {"r²SCAN": 8.3, "r²SCAN+rVV10": 8.17, "PBEsol": 7.6, "RPBE": 8.05}}, "from HCl, leaving H₂": {"static": {"r²SCAN": 9.22, "r²SCAN+rVV10": 9.09, "PBEsol": 8.49, "RPBE": 8.91}, "with zero-point energies": {"r²SCAN": 9.25, "r²SCAN+rVV10": 9.11, "PBEsol": 8.51, "RPBE": 8.93}}}, "agreement": "r²SCAN, r²SCAN+rVV10, PBEsol and RPBE put the static solution energy from Cl₂ gas from 7.55 to 8.25 eV, a spread of 8% of r²SCAN's value.", "log₁₀ of the solubility in this form": {"under Cl₂": {"100 °C": {"r²SCAN": -116.5, "r²SCAN+rVV10": -114.9, "PBEsol": -107.3, "RPBE": -113.4}, "400 °C": {"r²SCAN": -66.4, "r²SCAN+rVV10": -65.6, "PBEsol": -61.7, "RPBE": -65.0}, "800 °C": {"r²SCAN": -43.1, "r²SCAN+rVV10": -42.6, "PBEsol": -40.4, "RPBE": -42.4}}, "under HCl and H₂": {"100 °C": {"r²SCAN": -129.8, "r²SCAN+rVV10": -128.1, "PBEsol": -120.1, "RPBE": -125.8}, "400 °C": {"r²SCAN": -74.0, "r²SCAN+rVV10": -73.1, "PBEsol": -68.9, "RPBE": -72.1}, "800 °C": {"r²SCAN": -48.0, "r²SCAN+rVV10": -47.4, "PBEsol": -45.1, "RPBE": -47.0}}}, "r²SCAN's lowest form": {"form": "The guest lies 1.65 Å from the nearest site, which is one of Si.", "guest's nearest atoms' distances, Å": {"Mo": [2.18, 2.18], "Si": [2.21, 2.21, 2.58, 2.58, 2.73, 2.73]}, "guest's Bader charge, e": -1.14, "guest's Bader volume, Å³": 13.7, "quanta of the guest's vibrations, meV": [30, 46, 63], "relaxation volume, Å³": 25.1, "strain energy of the fixed cell, eV": 0.17, "atoms around the guest (x y z from it, Å)": "Mo -1.91 0.00 1.05; Mo 1.91 0.00 1.05; Si 0.00 2.12 -0.62; Si 0.00 -2.12 -0.62; Si 1.78 0.00 -1.86; Si -1.78 0.00 -1.86; Si 0.00 -1.57 2.23; Si 0.00 1.57 2.23; Mo 0.00 -1.62 -3.03; Mo 0.00 1.62 -3.03"}, "other low forms": [{"static energy over that form, eV": {"r²SCAN": 0.07, "r²SCAN+rVV10": 0.09, "PBEsol": 0.48, "RPBE": 0.25}, "in r²SCAN": {"form": "The guest is on a site of Si, 0.22 Å from its centre. An atom of Si (3.7 Å from the guest) lies off the sites, or shares one.", "guest's nearest atoms' distances, Å": {"Mo": [2.42, 2.85, 2.85, 2.86, 2.86], "Si": [2.62, 2.62, 2.66, 2.66, 2.91]}, "guest's Bader charge, e": -0.73, "guest's Bader volume, Å³": 15.2, "quanta of the guest's vibrations, meV": [28, 29, 36], "relaxation volume, Å³": 24.9, "strain energy of the fixed cell, eV": 0.17, "atoms around the guest (x y z from it, Å)": "Mo -0.02 0.00 -2.42; Si 1.65 1.69 -1.13; Si 1.65 -1.69 -1.13; Si -1.71 -1.69 -1.14; Si -1.71 1.69 -1.14; Mo 1.66 -1.70 1.56; Mo 1.66 1.70 1.56; Mo -1.73 1.70 1.53; Mo -1.73 -1.70 1.53; Si -0.66 0.00 2.84; Si 3.18 0.00 0.21; Si -0.02 3.19 0.22; Si -0.02 -3.19 0.22; Si -3.24 0.00 0.21"}}]}, "at the Mo vacancy": {"lone vacancy's formation energy, eV": {"r²SCAN": 4.01, "r²SCAN+rVV10": 4.09, "PBEsol": 3.86, "RPBE": 3.62}, "solution energy, with the making of the vacancy, eV": {"from Cl₂ gas": {"static": {"r²SCAN": 6.43, "r²SCAN+rVV10": 6.29, "PBEsol": 5.88, "RPBE": 6.3}, "with zero-point energies": {"r²SCAN": 6.47, "r²SCAN+rVV10": 6.33, "PBEsol": 5.91, "RPBE": 6.34}}, "from HCl, leaving H₂": {"static": {"r²SCAN": 7.41, "r²SCAN+rVV10": 7.26, "PBEsol": 6.81, "RPBE": 7.21}, "with zero-point energies": {"r²SCAN": 7.41, "r²SCAN+rVV10": 7.26, "PBEsol": 6.82, "RPBE": 7.22}}}, "binding energy, eV": {"static": {"r²SCAN": 5.82, "r²SCAN+rVV10": 5.92, "PBEsol": 5.54, "RPBE": 5.32}, "with zero-point energies": {"r²SCAN": 5.84, "r²SCAN+rVV10": 5.93, "PBEsol": 5.55, "RPBE": 5.34}}, "agreement": "r²SCAN, r²SCAN+rVV10, PBEsol and RPBE put the static binding energy from 5.32 to 5.92 eV, a spread of 10% of r²SCAN's value.", "log₁₀ of the vacancies per host atom that would trap half of the guests": {"100 °C": {"r²SCAN": -79.0, "r²SCAN+rVV10": -80.4, "PBEsol": -75.4, "RPBE": -72.4}, "400 °C": {"r²SCAN": -43.7, "r²SCAN+rVV10": -44.5, "PBEsol": -42.0, "RPBE": -40.4}, "800 °C": {"r²SCAN": -27.3, "r²SCAN+rVV10": -27.8, "PBEsol": -26.5, "RPBE": -25.4}}, "in r²SCAN": {"form": "The guest lies 0.91 Å from the nearest site, which is one of Mo. Site with no atom of its own within 0.7 Å: Mo (0.9 Å from the guest).", "guest's nearest atoms' distances, Å": {"Si": [2.07, 2.47, 2.47, 2.47, 2.47]}, "guest's Bader charge, e": -1.03, "guest's Bader volume, Å³": 16.0, "quanta of the guest's vibrations, meV": [27, 27, 49], "relaxation volume, Å³": 9.4, "strain energy of the fixed cell, eV": 0.02, "atoms around the guest (x y z from it, Å)": "Si 0.00 0.00 -2.07; Si -1.73 -1.73 -0.37; Si 1.73 1.73 -0.37; Si -1.73 1.73 -0.37; Si 1.73 -1.73 -0.37; Si -1.57 1.57 2.16; Si 1.57 -1.57 2.16; Si -1.57 -1.57 2.16; Si 1.57 1.57 2.16; Mo -3.24 0.00 0.92; Mo 0.00 3.24 0.92; Mo 3.24 0.00 0.92; Mo 0.00 -3.24 0.92"}}, "at the Si vacancy": {"lone vacancy's formation energy, eV": {"r²SCAN": 2.37, "r²SCAN+rVV10": 2.5, "PBEsol": 2.59, "RPBE": 2.14}, "solution energy, with the making of the vacancy, eV": {"from Cl₂ gas": {"static": {"r²SCAN": 3.7, "r²SCAN+rVV10": 3.56, "PBEsol": 3.35, "RPBE": 3.78}, "with zero-point energies": {"r²SCAN": 3.73, "r²SCAN+rVV10": 3.58, "PBEsol": 3.37, "RPBE": 3.81}}, "from HCl, leaving H₂": {"static": {"r²SCAN": 4.68, "r²SCAN+rVV10": 4.52, "PBEsol": 4.29, "RPBE": 4.69}, "with zero-point energies": {"r²SCAN": 4.67, "r²SCAN+rVV10": 4.52, "PBEsol": 4.28, "RPBE": 4.69}}}, "binding energy, eV": {"static": {"r²SCAN": 6.92, "r²SCAN+rVV10": 7.07, "PBEsol": 6.79, "RPBE": 6.35}, "with zero-point energies": {"r²SCAN": 6.94, "r²SCAN+rVV10": 7.09, "PBEsol": 6.82, "RPBE": 6.38}}, "agreement": "r²SCAN, r²SCAN+rVV10, PBEsol and RPBE put the static binding energy from 6.35 to 7.07 eV, a spread of 10% of r²SCAN's value.", "log₁₀ of the vacancies per host atom that would trap half of the guests": {"100 °C": {"r²SCAN": -93.7, "r²SCAN+rVV10": -95.8, "PBEsol": -92.3, "RPBE": -86.3}, "400 °C": {"r²SCAN": -51.8, "r²SCAN+rVV10": -53.0, "PBEsol": -51.3, "RPBE": -48.0}, "800 °C": {"r²SCAN": -32.3, "r²SCAN+rVV10": -33.1, "PBEsol": -32.3, "RPBE": -30.1}}, "in r²SCAN": {"form": "The guest is on a site of Si, 0.13 Å from its centre.", "guest's nearest atoms' distances, Å": {"Mo": [2.47, 2.7, 2.7, 2.7, 2.7], "Si": [2.68, 2.68, 2.68, 2.68, 2.77, 3.21, 3.21, 3.21, 3.21]}, "guest's Bader charge, e": -0.68, "guest's Bader volume, Å³": 14.5, "quanta of the guest's vibrations, meV": [28, 28, 31], "relaxation volume, Å³": 4.8, "strain energy of the fixed cell, eV": 0.01, "atoms around the guest (x y z from it, Å)": "Mo 0.00 0.00 2.47; Si -1.68 1.68 1.23; Si 1.68 -1.68 1.23; Si -1.68 -1.68 1.23; Si 1.68 1.68 1.23; Mo 1.62 -1.62 -1.43; Mo -1.62 -1.62 -1.43; Mo 1.62 1.62 -1.43; Mo -1.62 1.62 -1.43; Si 0.00 0.00 -2.77; Si -3.21 0.00 -0.14; Si 0.00 3.21 -0.14; Si 3.21 0.00 -0.14; Si 0.00 -3.21 -0.14"}}}, "notes_on_the_results": {"doubts": ["Vacancies' energies converge slowly with the cell's size in MoSi₂ and WSi₂. "]}, "run_times": ["a perfect crystal, relaxed in r²SCAN in VASP, 4 runs (1 to 3 atoms): 74 to 603 s each on 32 vCPUs (AMD EPYC, Intel Xeon).", "a perfect crystal, relaxed in PBEsol in VASP, 3 runs (1 to 3 atoms): 35 to 330 s each on 32 vCPUs (AMD EPYC).", "a perfect crystal, relaxed in RPBE in VASP, 3 runs (1 to 3 atoms): 33 to 336 s each on 32 vCPUs (AMD EPYC, Intel Xeon).", "a perfect crystal, relaxed in r²SCAN+rVV10 in VASP, 3 runs (1 to 3 atoms): 50 to 656 s each on 32 vCPUs (AMD EPYC).", "a reference gas, relaxed in r²SCAN in VASP, with its vibrations, 3 runs (2 atoms): 197 to 272 s each on 16 vCPUs (AMD EPYC).", "a reference gas, relaxed in PBEsol in VASP, with its vibrations, 3 runs (2 atoms): 118 to 195 s each on 16 vCPUs (AMD EPYC).", "a reference gas, relaxed in RPBE in VASP, with its vibrations, 3 runs (2 atoms): 90 to 118 s each on 16 vCPUs (AMD EPYC).", "a reference gas, relaxed in r²SCAN+rVV10 in VASP, with its vibrations, 3 runs (2 atoms): 550 to 918 s each on 16 vCPUs (AMD EPYC).", "single points in r²SCAN and r²SCAN+rVV10 in VASP, with Bader charges by critic2, and r²SCAN's levels on the fine mesh, 13 runs (191 to 193 atoms): 5,532 to 16,185 s each on 32 vCPUs (AMD EPYC, Intel Xeon).", "a PBEsol single point in VASP, on the coarse mesh, 13 runs (191 to 193 atoms): 1,342 to 2,729 s each on 16 vCPUs (AMD EPYC, Intel Xeon).", "a RPBE single point in VASP, on the coarse mesh, 13 runs (191 to 193 atoms): 1,417 to 2,501 s each on 16 vCPUs (AMD EPYC, Intel Xeon).", "a search for forms and paths with the learned potential PET-OMat-S 1.0, which only proposes structures (193 atoms): 832 s on 8 vCPUs (AMD EPYC).", "a search for forms and paths with the learned potential PET-MAD-S 1.6, which only proposes structures (193 atoms): 2,317 s on 8 vCPUs (AMD EPYC).", "the choice of the next runs, with any further paths from the learned potential PET-OMat-S 1.0, 9 runs: 2 to 5 s each on 4 vCPUs (AMD EPYC, Intel Xeon).", "a r²SCAN single point in VASP, to screen a proposed structure, 41 runs (191 to 193 atoms): 1,358 to 2,842 s each on 16 vCPUs (AMD EPYC, Intel Xeon).", "a r²SCAN relaxation in VASP, with the guest's force constants, 5 runs (192 to 193 atoms): 5,334 to 17,612 s each on 32 vCPUs (AMD EPYC).", "a r²SCAN search for a saddle in VASP, with the guest's force constants and a descent to its ends, 6 runs (193 atoms): 11,070 to 23,965 s each on 32 vCPUs (AMD EPYC, Intel Xeon).", "PBEsol single points in VASP, with and without spin, 4 runs (192 to 193 atoms): 3,708 to 4,824 s each on 16 vCPUs (AMD EPYC, Intel Xeon).", "a search for single sites' forms with the learned potential PET-MAD-S 1.6, which only proposes structures, 2 runs (191 atoms): 573 to 1,244 s each on 4 vCPUs (AMD EPYC).", "a search for single sites' forms with the learned potential PET-OMat-S 1.0, which only proposes structures, 2 runs (191 atoms): 472 to 857 s each on 4 vCPUs (AMD EPYC).", "a r²SCAN relaxation in VASP, 2 runs (191 atoms): 2,771 to 3,642 s each on 32 vCPUs (Intel Xeon).", "a search for the guest's forms at a vacancy with the learned potential PET-OMat-S 1.0, which only proposes structures, 4 runs (192 atoms): 146 to 328 s each on 8 vCPUs (AMD EPYC, Intel Xeon).", "a search for the guest's forms at a vacancy with the learned potential PET-MAD-S 1.6, which only proposes structures, 2 runs (192 atoms): 262 to 269 s each on 8 vCPUs (AMD EPYC)."]}